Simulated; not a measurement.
{"property": "nucleation of a metal on a surface: a small cluster, flat against heaped", "metal": "Bi", "atoms": 5, "substrate": "W(110)", "series": ["Bi clusters on W(110), by the number of atoms", "Clusters of 5 atoms on W(110), by the metal", "Clusters of 5 Bi atoms, by the substrate"], "slab": "The slab was cut from the bulk crystal, and its lowest 48 atoms are held. Its cell has 96 atoms.", "method": "Plane-wave PAW DFT, with a dipole correction, a 3×3 k-mesh and 0.15 eV of Gaussian smearing, from which the energies are extrapolated to none. r²SCAN+rVV10 (cutoff 450 eV) chose the structures. RPBE (420 eV) and PBEsol (420 eV) relaxed those again wherever they give a value, with no wider search. Each of these has its own lattice constant. In the DFT code each final energy had a search for lower electronic states with collinear spins, which doesn't try every magnetic order. There is no spin–orbit, zero-point or thermal term, and no vibrations were calculated. The free atom is in each method's lowest state, which needn't be the real atom's.", "search": "The learned potentials PET-MAD-S v1.6.0 and PET-OMat-S v1.0.0 (with D3) relaxed 200 random, grown and altered starts, and any that split or came within 4.3 Å of its periodic image was dropped. r²SCAN+rVV10 at 450 eV on a 2×2 k-mesh shifted off Γ began to relax 13 of their low structures, and went on with 5, of which 3 had the full settings. A potential also chose some of the relaxations' steps, but every structure here ends on DFT's own forces (at most 0.06 eV/Å, or 0.08 in the other relaxed methods).", "definitions": "A cluster is heaped if an atom sits on top of others, or stands over 1.2 Å above one and clearly further from the slab, so an upright one counts. Any other is called flat, and can be tilted, puckered or even three-dimensional. Either may be a saddle. One under which a bond of the slab has parted counts apart, as reacted. Reactions, alloying and defects weren't searched for. But for their difference, the energies are of the lower of flat and heaped, and a positive binding is a gain.", "known_errors": "This method missed our own marks against measurements. In r²SCAN+rVV10, dimers' binding on metals had a median error of 47% (0.09 eV; always guessing the measured median gives 34%), too strong in 6 of 14, with the right sign in 10 of 11 changes over 0.1 eV. Lone atoms' binding, nearly all on metals, had a median error of 26% (0.53 eV; always guessing the measured median gives 15%), too strong in 21 of 26, with the right sign in 48 of 62 changes over 0.1 eV. Whether the flat cluster of six is the lower gave the observed wetting in 50 of 59 pairs, and wrongly said 'wets' in 9 and 'does not wet' in 0, while guessing that metals alone are wetted gets 50. No nitride, silica or passivated face was among these. A search of twice the effort from another seed, on 25 random pairs of this sort, ended over 0.1 eV lower for 8 of 129 structures and as much higher for 1 (by at most 1.2 eV, or 11% of that one's binding against free atoms). It found 6 forms that the first hadn't, and missed 3. With a denser mesh (and a metal one layer thicker) or a wider sheet, the binding per atom of 12 clusters of four against free atoms moved by at most 0.09 eV (2%). Heaped less flat moved by at most 0.11 eV (10% of its mean size), but for one case whose new search missed the lowest heap, by 2.0 eV.", "doubts": ["Some of these results are doubtful; see the notes after them."], "energies_eV": {"binding per atom, against lone adatoms": {"r²SCAN+rVV10": -0.08, "RPBE": -0.1, "PBEsol": -0.05}, "binding of the last atom, against a lone adatom": {"r²SCAN+rVV10": 0.05, "RPBE": 0.0, "PBEsol": 0.09}, "binding per atom, against free atoms": {"r²SCAN+rVV10": 4.36, "RPBE": 3.68, "PBEsol": 4.59}, "binding against two clusters, of 3 and 2 atoms": {"r²SCAN+rVV10": 0.01, "RPBE": -0.05, "PBEsol": 0.03}}, "agreement_on_the_sign": {"binding per atom, against lone adatoms": "all 3 methods agree"}, "forms_not_found": {"heaped": "Of the heaped structures that r²SCAN+rVV10 followed, 2 became flat and 1 fell apart."}, "structures_in_r²SCAN+rVV10": {"surface_cell_ang": [[10.95, -7.74], [7.3, 10.33]], "flat": {"shape": "planar", "raised_atoms": 0, "distances_between_neighbours_ang": [3.2, 3.22, 3.27, 3.81], "each_atom's_nearest_in_the_slab_ang": ["W 2.77, W 2.91, W 3.09", "W 2.87, W 2.87, W 3.23, W 3.23", "W 2.77, W 2.96, W 2.98", "W 2.80, W 2.92, W 2.98", "W 2.80, W 2.93, W 3.02"], "heights_over_the_clean_slab's_highest_atom_but_H_ang": [2.33, 2.41, 2.34, 2.36, 2.35], "largest_move_of_a_slab_atom_but_H_ang": 0.12, "bader_charge_e": -0.77, "atoms'_Hirshfeld_moments_muB": [0.0, 0.0, 0.0, 0.0, 0.0], "moment_of_the_cell_muB": 0.0, "work_function_eV": 4.42, "binding_within_the_cluster_lifted_off_and_frozen_eV": 4.1, "binding_of_that_frozen_cluster_to_the_slab_eV": 17.7, "distance_to_its_periodic_image_ang": 5.4, "atoms_from_its_middle_ang": ["Bi -6.26 1.51 -0.03", "Bi 3.09 -1.03 0.05", "Bi 6.29 -1.05 -0.02", "Bi -0.13 -0.96 0.00", "Bi -2.99 1.54 0.00"], "nearest_slab_atoms_ang": ["W 6.79 0.34 -2.36", "W -6.97 0.18 -2.36", "W -2.34 2.91 -2.36", "W -0.60 -2.39 -2.36", "W 2.14 -2.40 -2.28", "W 4.06 0.33 -2.28", "W -5.07 2.90 -2.29", "W -1.47 0.27 -2.28", "W -4.24 0.19 -2.30", "W 4.89 -2.37 -2.28", "W 7.67 -2.32 -2.34", "W 1.31 0.32 -2.28", "W -7.86 2.84 -2.32"]}}, "lone_adatom": {"binding_against_the_free_atom_eV": {"r²SCAN+rVV10": 4.44, "RPBE": 3.77, "PBEsol": 4.64}, "in_r²SCAN+rVV10": {"each_atom's_nearest_in_the_slab_ang": ["W 2.81, W 2.81, W 3.14, W 3.16"], "heights_over_the_clean_slab's_highest_atom_but_H_ang": [2.28], "largest_move_of_a_slab_atom_but_H_ang": 0.09, "bader_charge_e": -0.2, "atoms'_Hirshfeld_moments_muB": [0.0], "moment_of_the_cell_muB": 0.0, "work_function_eV": 4.85}}, "free_atom's_unpaired_electrons": {"r²SCAN+rVV10": 3.0, "RPBE": 3.0, "PBEsol": 3.0}, "clean_slab_in_r²SCAN+rVV10": {"work_function_eV": 4.98}, "other_runs": "Those of the lone adatom, the clean slab and the other references are in this pair's record of two atoms, and each smaller cluster's in its own.", "notes_on_the_results": {"doubts": ["With 4 Bi a learned potential gave a lower structure that came too near its periodic image, such as an endless chain, so a larger cell may hold a lower and longer shape."]}, "run_times": ["search for a cluster's structures on the learned potential PET-MAD-S v1.6.0 (101 atoms): 512 s on 8 vCPUs (AMD EPYC).", "search for a cluster's structures on the learned potential PET-OMat-S v1.0.0 (101 atoms): 456 s on 8 vCPUs (AMD EPYC).", "r²SCAN+rVV10 points of a first look at a cluster (first steps chosen on PET-MAD-S v1.6.0, corrected to them), in the DFT code, 7 runs (101 atoms): 188 to 445 s each on 8 vCPUs (AMD EPYC, AMD EPYC 9755, Intel Xeon).", "r²SCAN+rVV10 points of a first look at a cluster (first steps chosen on PET-OMat-S v1.0.0, corrected to them), in the DFT code, 6 runs (101 atoms): 207 to 481 s each on 8 vCPUs (AMD EPYC, AMD EPYC 9755, Intel Xeon).", "r²SCAN+rVV10 points that relax a cluster (first steps chosen on PET-OMat-S v1.0.0, corrected to them), in the DFT code (101 atoms): 950 s on 8 vCPUs (AMD EPYC 9755).", "r²SCAN+rVV10 points that relax a cluster (first steps chosen on PET-MAD-S v1.6.0, corrected to them), in the DFT code (101 atoms): 1,898 s on 8 vCPUs (AMD EPYC 9755).", "r²SCAN+rVV10 points that relax a cluster, with the search for lower states (first steps chosen on PET-MAD-S v1.6.0, corrected to them), in the DFT code, 2 runs (101 atoms): 1,211 to 6,036 s each on 32 vCPUs (AMD EPYC 9755).", "r²SCAN+rVV10 points that relax a cluster, with the search for lower states (first steps chosen on PET-OMat-S v1.0.0, corrected to them), in the DFT code (101 atoms): 1,605 s on 32 vCPUs (Intel Xeon).", "r²SCAN+rVV10 points that relax a cluster, with the search for lower states, in the DFT code (101 atoms): 942 s on 32 vCPUs (AMD EPYC).", "RPBE points that relax a cluster, with the search for lower states (first steps chosen on PET-MAD-S v1.6.0, corrected to them), in the DFT code (101 atoms): 482 s on 32 vCPUs (AMD EPYC 9755).", "PBEsol points that relax a cluster, with the search for lower states (first steps chosen on PET-MAD-S v1.6.0, corrected to them), in the DFT code (101 atoms): 391 s on 32 vCPUs (AMD EPYC 9755).", "r²SCAN+rVV10 single points of a cluster lifted off its slab, with the search for lower states, in the DFT code (5 atoms): 280 s on 8 vCPUs (Intel Xeon)."]}